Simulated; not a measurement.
{"property": "energy of slip along a plane", "host": "BeSe", "host_structure": "zinc-blende", "slip": "slip by 1/2[1 -1 0] on (1 1 1), in the glide set", "series": ["The slip by 1/2[1 -1 0] on (1 1 1), in the glide set in zinc-blende crystals", "Slip in zinc-blende BeSe"], "definition": "It's the generalised stacking-fault energy: the excess over the perfect crystal, for each unit of area, as the crystal above a plane slips on that below. Its highest value is the unstable fault energy, and isn't a dislocation's Peierls barrier. On the straight path the atoms and the cell relax only along the normal. Its second half mirrors its first. On the free path they also relax sideways, at right angles to the vector. No atom relaxes along the vector, and the plane keeps its smallest cell, so a lower route may exist.", "method": "r²SCAN, with plane waves and PAW, in a leaning periodic cell of 14 atoms with no vacuum, and one slip plane in its 21 Å. The learned potential PET-MAD mapped 143 shifts, up to 1.3 Å to either side of the straight path. Its lowest route gave the free path's starts. The plane waves faded out smoothly about a cutoff of 450 eV, with Gaussian smearing of 0.05 eV, and energies are taken to zero width. It was relaxed on 7×7×1 k-points, and its energy is on 13×13×1. The DFT code's search for lower electronic states ran on each final structure, and included magnetic ones. HSE06, PBEsol and LDA repeated the highest points as single points on r²SCAN's structures, at 300, 300 and 300 eV. The structures were scaled by 0.993 for PBEsol and 0.984 for LDA, which brings the pure host to that functional's own volume. HSE06 took the coarser mesh, and its energies add r²SCAN's change from that to the finer one. There is no spin–orbit coupling, and no vibration or temperature. Neighbours are listed out to 2.73 Å, or to 1.22 times the nearest one's distance if that is more.", "known_errors": "The energy of slip hasn't been checked against measurements. Cells half as long again moved six curves' tops by 0.3% on average. A search on a wider grid, with about four times the points, found no lower unbroken path for any of 20 curves drawn at random.", "geometry_r2SCAN": {"vector_in_the_printed_cells_ang": [1.825, -3.162, 0.0], "its_length_ang": 3.651, "gap_between_the_atomic_planes_ang": 0.745}, "straight_path": {"highest_energy_mJ_per_m2": {"r2SCAN": 3325, "HSE06": 3399, "PBEsol": 3399, "LDA": 3554}, "agreement": "The methods agree on the sign. They span 229, or 7% of their mean size.", "its_share_of_the_vector": 0.5, "steepest_slope_r2SCAN_GPa": 31.65, "curve_r2SCAN": {"share_of_the_vector": [0.071, 0.143, 0.214, 0.286, 0.357, 0.429, 0.5], "energy_mJ_per_m2": [300, 1031, 1833, 2489, 2956, 3233, 3325], "restoring_stress_GPa": [21.89, 31.56, 28.49, 21.54, 14.24, 7.07, 0.0], "expansion_along_the_normal_ang": [0.05, 0.18, 0.34, 0.47, 0.56, 0.61, 0.63], "gap_on_the_mesh_eV": [2.73, 1.97, 1.39, 1.01, 0.76, 0.61, 0.55], "shortest_distance_across_the_plane_ang": ["Se–Be 2.06", "Se–Be 1.95", "Se–Be 1.90", "Se–Be 1.88", "Se–Be 1.87", "Se–Be 1.87", "Se–Be 1.87"]}, "at_the_highest_point_r2SCAN": {"on_the_coarser_mesh_mJ_per_m2": 3331, "nearest_inequivalent_atoms": [{"element": "Se", "height_ang": -3.7, "neighbours_ang": "1 Be at 2.210, 3 Be at 2.239", "bader_charge_e": -1.63}, {"element": "Be", "height_ang": -2.95, "neighbours_ang": "1 Se at 2.176, 3 Se at 2.239", "bader_charge_e": 1.65}, {"element": "Se", "height_ang": -0.77, "neighbours_ang": "1 Be at 1.869, 1 Be at 2.176", "bader_charge_e": -1.56}, {"element": "Be", "height_ang": 0.77, "neighbours_ang": "1 Se at 1.869, 1 Se at 2.144", "bader_charge_e": 1.61}, {"element": "Se", "height_ang": 2.92, "neighbours_ang": "1 Be at 2.144, 3 Be at 2.240", "bader_charge_e": -1.7}, {"element": "Be", "height_ang": 3.68, "neighbours_ang": "1 Se at 2.209, 3 Se at 2.240", "bader_charge_e": 1.64}], "cell_ang": [[3.651, 0.0, 0.0], [1.825, 3.162, 0.0], [-0.913, -0.527, 21.493]], "atoms_ang": ["Be 1.825 1.054 0.558", "Se 1.825 1.054 2.767", "Be 3.651 2.108 3.534", "Se 3.651 2.108 5.744", "Be 0.000 0.000 6.498", "Se 0.000 0.000 8.675", "Be 4.563 2.635 10.218", "Se 4.563 2.635 12.362", "Be 0.913 0.527 13.122", "Se 0.913 0.527 15.331", "Be 2.738 1.581 16.099", "Se 2.738 1.581 18.308", "Be 4.563 2.635 19.075", "Se 4.563 2.635 21.284"]}}, "free_path": {"highest_energy_mJ_per_m2": {"r2SCAN": 982, "HSE06": 1018, "PBEsol": 1058, "LDA": 1115}, "agreement": "The methods agree on the sign. They span 133, or 13% of their mean size.", "its_share_of_the_vector": 0.75, "curve_r2SCAN": {"share_of_the_vector": [0.071, 0.143, 0.214, 0.286, 0.357, 0.429, 0.5, 0.571, 0.643, 0.714, 0.75, 0.786, 0.857, 0.929], "energy_mJ_per_m2": [267, 711, 953, 956, 724, 297, 38.0, 297, 724, 956, 982, 953, 711, 267], "restoring_stress_GPa": [17.31, 14.11, 4.46, -4.26, -13.57, -16.71, 0.0, 16.71, 13.57, 4.26, -0.12, -4.46, -14.11, -17.32], "expansion_along_the_normal_ang": [0.05, 0.13, 0.18, 0.18, 0.14, 0.07, 0.04, 0.07, 0.14, 0.18, 0.19, 0.18, 0.13, 0.05], "move_to_the_side_ang": [-0.07, -0.25, -0.45, -0.66, -0.84, -0.99, -1.05, -0.99, -0.84, -0.66, -0.55, -0.45, -0.25, -0.07], "gap_on_the_mesh_eV": [2.72, 2.1, 1.91, 1.98, 2.22, 2.82, 3.34, 2.82, 2.22, 1.98, 1.92, 1.91, 2.1, 2.72], "shortest_distance_across_the_plane_ang": ["Se–Be 2.10", "Se–Be 2.07", "Se–Be 2.08", "Se–Be 2.08", "Se–Be 2.07", "Se–Be 2.10", "Se–Be 2.24", "Se–Be 2.10", "Se–Be 2.07", "Se–Be 2.08", "Se–Be 2.08", "Se–Be 2.08", "Se–Be 2.07", "Se–Be 2.10"]}, "at_the_highest_point_r2SCAN": {"on_the_coarser_mesh_mJ_per_m2": 987, "nearest_inequivalent_atoms": [{"element": "Se", "height_ang": -3.47, "neighbours_ang": "1 Be at 2.225, 1 Be at 2.234, 2 Be at 2.240", "bader_charge_e": -1.64}, {"element": "Be", "height_ang": -2.72, "neighbours_ang": "1 Se at 2.213, 1 Se at 2.234, 2 Se at 2.240", "bader_charge_e": 1.64}, {"element": "Se", "height_ang": -0.5, "neighbours_ang": "2 Be at 2.085, 1 Be at 2.213", "bader_charge_e": -1.64}, {"element": "Be", "height_ang": 0.5, "neighbours_ang": "2 Se at 2.085, 1 Se at 2.192", "bader_charge_e": 1.65}, {"element": "Se", "height_ang": 2.7, "neighbours_ang": "1 Be at 2.192, 1 Be at 2.234, 2 Be at 2.239", "bader_charge_e": -1.66}, {"element": "Be", "height_ang": 3.44, "neighbours_ang": "1 Se at 2.226, 1 Se at 2.234, 2 Se at 2.239", "bader_charge_e": 1.64}], "cell_ang": [[3.651, 0.0, 0.0], [1.825, 3.162, 0.0], [0.891, 1.568, 21.051]], "atoms_ang": ["Be 1.824 1.053 0.318", "Se 1.823 1.053 2.543", "Be 3.649 2.107 3.297", "Se 3.644 2.104 5.522", "Be 1.815 3.156 6.273", "Se 1.802 3.148 8.487", "Be 4.540 1.568 9.493", "Se 4.542 1.568 11.685", "Be 2.713 2.620 12.434", "Se 2.718 2.623 14.660", "Be 4.543 3.677 15.413", "Se 4.542 3.676 17.638", "Be 4.542 1.568 18.391", "Se 0.890 1.568 20.617"]}}, "perfect_crystal_r2SCAN": {"space_group": "F-43m (216)", "unstrained_cell_to_which_the_indices_refer": {"a_ang": 5.163, "b_ang": 5.163, "c_ang": 5.163, "alpha": 90.0, "beta": 90.0, "gamma": 90.0}, "bulk_modulus_at_fixed_shape_and_sites_GPa": 80, "unstrained_gap_eV": 3.13, "atoms": [{"element": "Be", "neighbours_ang": "4 Se at 2.236", "bader_charge_e": 1.64}, {"element": "Se", "neighbours_ang": "4 Be at 2.236", "bader_charge_e": -1.64}]}, "run_times": ["r²SCAN relaxation of the perfect crystal, in the DFT code (2 atoms): 7 s on 8 vCPUs (AMD EPYC).", "a search of paths of slip on the learned potential PET-MAD (8 atoms): 23 s on 16 vCPUs (AMD EPYC).", "r²SCAN single points of the perfect crystal, in the DFT code (14 atoms): 36 s on 8 vCPUs (AMD EPYC).", "r²SCAN relaxations and single points along a slip, in the DFT code, 4 runs (14 atoms): 80 to 1,393 s each on 16 vCPUs (AMD EPYC 9755, Intel Xeon).", "HSE06 single points on r²SCAN's structures, in the DFT code (14 atoms): 124 s on 16 vCPUs (Intel Xeon 6975P-C).", "PBEsol search for the perfect crystal's volume, in the DFT code (2 atoms): 4 s on 8 vCPUs (AMD EPYC).", "PBEsol single points on r²SCAN's structures, in the DFT code (14 atoms): 45 s on 16 vCPUs (Intel Xeon Platinum 8488C).", "LDA search for the perfect crystal's volume, in the DFT code (2 atoms): 4 s on 8 vCPUs (AMD EPYC).", "LDA single points on r²SCAN's structures, in the DFT code (14 atoms): 44 s on 16 vCPUs (Intel Xeon)."]}